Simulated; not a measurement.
{"property": "energy of slip along a plane", "host": "WC", "host_structure": "WC-type", "slip": "slip by 1/3[1 1 -2 0] on (0 0 0 1)", "series": ["The slip by 1/3[1 1 -2 0] on (0 0 0 1) in WC-type crystals", "Slip in WC-type WC"], "definition": "It's the generalised stacking-fault energy: the excess over the perfect crystal, for each unit of area, as the crystal above a plane slips on that below. Its highest value is the unstable fault energy, and isn't a dislocation's Peierls barrier. On the straight path the atoms and the cell relax only along the normal. Its second half mirrors its first. On the free path they also relax sideways, at right angles to the vector. No atom relaxes along the vector, and the plane keeps its smallest cell, so a lower route may exist. This slip was chosen for its wide gap and short vector, and needn't be one that the crystal uses.", "method": "r²SCAN, with plane waves and PAW, in a leaning periodic cell of 16 atoms with no vacuum, and one slip plane in its 23 Å. The learned potential PET-MAD mapped 121 shifts, up to 1.0 Å to either side of the straight path. Its lowest route gave the free path's starts. The plane waves faded out smoothly about a cutoff of 390 eV, with Gaussian smearing of 0.2 eV, and energies are taken to zero width. It was relaxed on 11×11×1 (generalised) k-points, and its energy is on 19×19×2 (generalised). The DFT code's search for lower electronic states ran on each final structure, and included magnetic ones. PBEsol, RPBE and LDA repeated the highest points as single points on r²SCAN's structures, at 390, 390 and 390 eV. The structures were scaled by 0.996 for PBEsol, 1.007 for RPBE and 0.991 for LDA, which brings the pure host to that functional's own volume. There is no spin–orbit coupling, and no vibration or temperature. Neighbours are listed out to 2.68 Å, or to 1.22 times the nearest one's distance if that is more.", "known_errors": "The energy of slip hasn't been checked against measurements. Cells half as long again moved six curves' tops by 0.3% on average. A search on a wider grid, with about four times the points, found no lower unbroken path for any of 20 curves drawn at random.", "geometry_r2SCAN": {"vector_in_the_printed_cells_ang": [-2.913, 0.0, 0.0], "its_length_ang": 2.913, "gap_between_the_atomic_planes_ang": 1.418}, "straight_path": {"highest_energy_mJ_per_m2": {"r2SCAN": 4533, "PBEsol": 4588, "RPBE": 4163, "LDA": 4699}, "agreement": "The methods agree on the sign. They span 536, or 12% of their mean size.", "its_share_of_the_vector": 0.5, "steepest_slope_r2SCAN_GPa": 54.92, "curve_r2SCAN": {"share_of_the_vector": [0.1, 0.2, 0.3, 0.4, 0.5], "energy_mJ_per_m2": [747, 2284, 3537, 4279, 4533], "restoring_stress_GPa": [46.44, 51.57, 33.74, 16.99, 0.0], "expansion_along_the_normal_ang": [0.03, 0.1, 0.16, 0.19, 0.2], "shortest_distance_across_the_plane_ang": ["W–C 2.06", "W–C 2.02", "W–C 2.00", "W–C 1.97", "W–C 1.96"]}, "at_the_highest_point_r2SCAN": {"on_the_coarser_mesh_mJ_per_m2": 4509, "nearest_inequivalent_atoms": [{"element": "W", "height_ang": -3.72, "neighbours_ang": "3 C at 2.198, 3 C at 2.204", "bader_charge_e": 1.48}, {"element": "C", "height_ang": -2.3, "neighbours_ang": "3 W at 2.195, 3 W at 2.204", "bader_charge_e": -1.49}, {"element": "W", "height_ang": -0.89, "neighbours_ang": "1 C at 1.961, 3 C at 2.195", "bader_charge_e": 1.36}, {"element": "C", "height_ang": 0.89, "neighbours_ang": "1 W at 1.961, 3 W at 2.097", "bader_charge_e": -1.43}, {"element": "W", "height_ang": 2.14, "neighbours_ang": "3 C at 2.097, 3 C at 2.225", "bader_charge_e": 1.55}, {"element": "C", "height_ang": 3.6, "neighbours_ang": "3 W at 2.179, 3 W at 2.225", "bader_charge_e": -1.48}], "cell_ang": [[2.913, 0.0, 0.0], [1.456, 2.522, 0.0], [-1.456, 0.0, 22.887]], "atoms_ang": ["C 2.913 1.682 0.750", "W 0.000 0.000 2.165", "C 2.913 1.682 3.587", "W 0.000 0.000 5.002", "C 2.913 1.682 6.424", "W 0.000 0.000 7.839", "C 2.913 1.682 9.263", "W 0.000 0.000 10.673", "C 1.456 1.682 12.445", "W 1.456 0.000 13.698", "C 1.456 1.682 15.155", "W 1.456 0.000 16.541", "C 1.456 1.682 17.970", "W 1.456 0.000 19.380", "C 1.456 1.682 20.803", "W 1.456 0.000 22.217"]}}, "free_path": {"highest_energy_mJ_per_m2": {"r2SCAN": 2961, "PBEsol": 2857, "RPBE": 2685, "LDA": 2903}, "agreement": "The methods agree on the sign. They span 276, or 10% of their mean size.", "its_share_of_the_vector": 0.32, "curve_r2SCAN": {"share_of_the_vector": [0.1, 0.2, 0.3, 0.32, 0.4, 0.5, 0.6, 0.7, 0.8, 0.9], "energy_mJ_per_m2": [721, 2087, 2938, 2961, 2647, 2269, 2647, 2938, 2087, 721], "restoring_stress_GPa": [43.39, 43.37, 7.92, -1.98, -20.2, 0.0, 20.2, -7.92, -43.37, -43.39], "expansion_along_the_normal_ang": [0.02, 0.06, 0.02, 0.0, -0.07, -0.09, -0.07, 0.02, 0.06, 0.02], "move_to_the_side_ang": [0.06, 0.19, 0.47, 0.54, 0.74, 0.84, 0.74, 0.47, 0.19, 0.06], "shortest_distance_across_the_plane_ang": ["W–C 2.08", "W–C 2.07", "W–C 2.11", "W–C 2.12", "W–C 2.08", "W–C 2.19", "W–C 2.08", "W–C 2.11", "W–C 2.07", "W–C 2.08"]}, "at_the_highest_point_r2SCAN": {"on_the_coarser_mesh_mJ_per_m2": 2950, "nearest_inequivalent_atoms": [{"element": "W", "height_ang": -3.59, "neighbours_ang": "1 C at 2.193, 5 C at 2.200", "bader_charge_e": 1.48}, {"element": "C", "height_ang": -2.17, "neighbours_ang": "2 W at 2.184, 3 W at 2.201, 1 W at 2.218", "bader_charge_e": -1.49}, {"element": "W", "height_ang": -0.76, "neighbours_ang": "2 C at 2.124, 2 C at 2.184, 1 C at 2.218", "bader_charge_e": 1.5}, {"element": "C", "height_ang": 0.76, "neighbours_ang": "1 W at 2.108, 2 W at 2.124, 2 W at 2.135", "bader_charge_e": -1.54}, {"element": "W", "height_ang": 2.06, "neighbours_ang": "1 C at 2.108, 2 C at 2.135, 2 C at 2.211, 1 C at 2.223", "bader_charge_e": 1.53}, {"element": "C", "height_ang": 3.51, "neighbours_ang": "2 W at 2.184, 1 W at 2.191, 2 W at 2.211, 1 W at 2.223", "bader_charge_e": -1.48}], "cell_ang": [[2.913, 0.0, 0.0], [1.456, 2.522, 0.0], [-0.932, -0.539, 22.682]], "atoms_ang": ["C 2.913 1.691 0.703", "W 0.000 0.009 2.116", "C 2.913 1.691 3.540", "W 0.000 0.009 4.953", "C 2.913 1.690 6.380", "W 0.000 0.012 7.792", "C 2.913 1.694 9.212", "W 0.000 -0.017 10.622", "C 1.981 1.126 12.151", "W 3.437 1.990 13.451", "C 1.981 1.159 14.893", "W 3.437 1.994 16.290", "C 1.981 1.152 17.715", "W 3.437 1.993 19.128", "C 1.981 1.151 20.550", "W 3.437 1.992 21.963"]}}, "perfect_crystal_r2SCAN": {"space_group": "P-6m2 (187)", "unstrained_cell_to_which_the_indices_refer": {"a_ang": 2.913, "b_ang": 2.913, "c_ang": 2.836, "alpha": 90.0, "beta": 90.0, "gamma": 120.0}, "bulk_modulus_at_fixed_shape_and_sites_GPa": 404, "atoms": [{"element": "C", "neighbours_ang": "6 W at 2.200", "bader_charge_e": -1.49}, {"element": "W", "neighbours_ang": "6 C at 2.200", "bader_charge_e": 1.49}]}, "run_times": ["r²SCAN relaxation of the perfect crystal, in the DFT code (2 atoms): 21 s on 8 vCPUs (AMD EPYC).", "a search of paths of slip on the learned potential PET-MAD (10 atoms): 21 s on 16 vCPUs (AMD EPYC).", "r²SCAN single points of the perfect crystal, in the DFT code (16 atoms): 39 s on 8 vCPUs (AMD EPYC).", "r²SCAN relaxations and single points along a slip, in the DFT code, 4 runs (16 atoms): 99 to 824 s each on 16 vCPUs (AMD EPYC).", "PBEsol search for the perfect crystal's volume, in the DFT code (2 atoms): 9 s on 8 vCPUs (AMD EPYC).", "PBEsol single points on r²SCAN's structures, in the DFT code (16 atoms): 158 s on 16 vCPUs (Intel Xeon).", "RPBE search for the perfect crystal's volume, in the DFT code (2 atoms): 9 s on 8 vCPUs (AMD EPYC).", "RPBE single points on r²SCAN's structures, in the DFT code (16 atoms): 135 s on 16 vCPUs (Intel Xeon).", "LDA search for the perfect crystal's volume, in the DFT code (2 atoms): 8 s on 8 vCPUs (AMD EPYC).", "LDA single points on r²SCAN's structures, in the DFT code (16 atoms): 139 s on 16 vCPUs (Intel Xeon)."]}